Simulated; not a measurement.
{"series": "Pairs of Ta on a site of Hf with a defect on a site of Hf in polar orthorhombic HfO2, at the charge -2", "what_changes": "the partner", "about": "These values are gathered from the members' own records, and the series may have further members that aren't given here. A pair of members is compared in the methods that have both. The methods disagree on it if two put it in opposite orders, each by more than any stated margin, and it's otherwise too close to tell if one is within that margin. Signs are counted likewise. A percentage is null where the mean size is within the margin. Agreement between methods doesn't show that they're right.", "quantities": [{"quantity": "the relaxation volume with the Fermi level tied to the valence band's edge, in Å³", "methods_and_checks": ["Plane-wave PAW DFT, from supercells' stresses, with each method on its own lattice. Against measurements, and as a share of their mean size, HSE06 missed the volumes of 12 dopants in Si, Ge, GaAs and diamond by 20% on average, the pressure shifts of 16 levels in Si, Ge, GaAs and InP by 19%, and the traceless dipoles of 6 defects in Si and diamond by 26%, with every clear sign right. Most of those levels' shifts are largely the band's own. No other host was checked, and so no oxide or nitride."], "members": [{"member": "Mg on a site of Hf", "HSE06": 1.4, "DD-r²SCAN": 1.5, "r²SCAN": 1.5}, {"member": "Si on a site of Hf", "HSE06": 6.4, "DD-r²SCAN": 6.3, "r²SCAN": 5.6}, {"member": "Sr on a site of Hf", "HSE06": 13.4, "DD-r²SCAN": 13.7, "r²SCAN": 13.7}], "agreement": {"margin": 0.7, "all methods": {"on_each_member's_sign": {"agree": 3, "disagree": 0}, "on_each_pair's_order": {"agree": 3, "disagree": 0}}, "DD-r²SCAN against HSE06": {"on_each_member's_sign": {"agree": 3, "disagree": 0}, "on_each_pair's_order": {"agree": 3, "disagree": 0}, "mean_difference": 0.1, "mean_absolute_difference_as_percent_of_the_mean_size": 2.4, "mean_absolute_difference_in_changes_between_members_as_percent_of_their_mean_size": 3.3}, "r²SCAN against HSE06": {"on_each_member's_sign": {"agree": 3, "disagree": 0}, "on_each_pair's_order": {"agree": 3, "disagree": 0}, "mean_difference": -0.133, "mean_absolute_difference_as_percent_of_the_mean_size": 5.7, "mean_absolute_difference_in_changes_between_members_as_percent_of_their_mean_size": 9.2}}}]}